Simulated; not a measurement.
{"material": "P4/mmm TaRu(101) on Pnma ThSe₂(100)", "family": "metals on semiconductors and insulators", "design": {"substrate": "ThSe2", "film": "TaRu", "fit": 1}, "method": "One abrupt interface between two stoichiometric slabs in vacuum, at 0 K, with the film strained to the substrate. Indices are on the axes of each space group's standard setting. Each crystal was relaxed beforehand in r²SCAN+rVV10 in VASP. The learned potential PET-MAD ranked its faces and endings, and with D3 chose the arrangement, and but for magnetic metals and some other magnets set the film's thinning and inner displacements and each slab's far face, which DFT holds as they are. r²SCAN+rVV10 in our DFT code (PAW, 480 eV, dipole correction) relaxed up to 6 Å on each side of the interface, and the same atoms of each slab alone, for up to three pairs of endings. The values are those of the pair with the highest work of separation less the cost of its two cuts, which is the potential's less what the bare slabs gain in DFT. Band edges are those of the unstrained bulk crystals in HSE06, plus any spin–orbit shift from r²SCAN in VASP, lined up by the atoms' potentials in each slab's middle, and followed to the interface along any field there.", "check_against_measurements": {"summary": "The barriers were compared with published measurements on 249 pairs, whatever face was measured and with a pair's two barriers related by its measured gap, and were 0.45 eV off for electrons and 0.53 for holes (root mean square), with the largest misses on wide gaps. Their differences between two substrates under one metal beat predicting none, though for electrons only narrowly without the gaps of over 5 eV, but those between two metals on one substrate didn't: they were 0.44 eV off against 0.38, though 70% of those measured at 0.2 eV or more had the right sign. The works were compared with those of 62 pairs, mostly from liquid drops on ceramics or glass and then raised by 28% (the median by which the solid metals' calculated surface energies exceed their liquids' measured surface tensions), and were 0.76 J/m² too high on average, most of all on nitrides, SiC and diamond, and their differences were worse than predicting none (1.04 against 0.54 J/m²). The dipole is unchecked. Where two metals' barriers were calculated to differ by 0.65 eV or more, the measured difference was typically a third of that, so a ranking of metals is the calculation's, and may not hold in real contacts. The 25 electron barriers that were calculated at 0.6 eV or less, with 1.5 eV or more for holes, were 0.5 eV too low on average. About a fifth of the library was added after this comparison: most of its magnets, ordered alloys and semimetals, every crystal of over 24 atoms, and those with Pr, Nd or a noble gas. Eleven electron barriers with those metals, seven of them Cr's, were then 0.77 eV off, or 0.43 without Cr on BN, which was 2.2 eV too low. Three more were stopped unfinished.", "properties": {"electron barrier": {"bar": "missed, with an error in a change of substrate of 0.63 eV, against a bar of 0.40 and 1.31 for predicting no change", "least_change_taken_as_resolved": "0.65 eV"}, "hole barrier": {"bar": "missed, with an error in a change of substrate of 0.80 eV, against a bar of 0.40 and 1.71 for predicting no change", "least_change_taken_as_resolved": "0.8 eV"}}, "failed": {"a barrier's change between two metals on one substrate": "an error of 0.44 eV, against a bar of 0.40 and 0.38 for predicting no change", "work of separation": "an error in a change of 1.04 J/m², against a bar of 0.45 and 0.54 for predicting no change"}}, "known_limit": "Against measurements of liquid metals on crystals with a gap, this method's works of separation did worse than predicting no change. They are those of ideal, clean faces, and can be many times the measured ones, above all on diamond, SiC and nitrides.", "warnings": ["Nothing tests how far the two crystals would react in time, or whether this interface could be grown. Other faces, endings or oxygen contents can give very different values."], "caution": "Some of these results are doubtful; see the notes after them.", "substrate": {"formula": "ThSe2", "space_group": "Pnma", "lattice_lengths_A": [7.611, 4.432, 9.085], "face": "(100)", "cells_in_the_ending": 1, "outer_planes_before_relaxing": "Se, Se at 1.3 Å, Th₂ at 2.1 Å, Se at 3.0 Å", "on_the_relaxed_bare_face": "each element's outermost atom lies at a depth of 0.0 Å for Se and 1.7 Å for Th", "hse06_gap_eV": 1.05, "r2scan_rvv10_gap_without_spin_orbit_coupling_eV": 0.93, "spin_orbit_coupling_included": true, "bare_ionisation_energy_eV": 6.29, "bare_electron_affinity_eV": 5.24}, "film": {"formula": "TaRu", "space_group": "P4/mmm", "lattice_lengths_A": [3.042, 3.042, 3.378], "face": "(101)", "cells_in_the_ending": 1, "outer_planes_before_relaxing": "TaRu, TaRu at 2.3 Å", "on_the_relaxed_bare_face": "each element's outermost atom lies at a depth of 0.0 Å for Ta and 0.2 Å for Ru", "note": "The lattice lengths are the unstrained crystal's, and the bare levels the strained film's.", "bare_work_function_eV": 4.73}, "fit": "3 cells of TaRu(101) on 1 of ThSe₂(100), with [10-1] along [010], in 40.3 Å² and 72 atoms; the film is strained by −0.4% and −2.5% in the plane and +1.7% along its normal", "values": {"electron_barrier_eV": -0.14, "hole_barrier_eV": 1.19, "work_of_separation_J_per_m2": 1.67, "shortest_distance_across_A": 2.4, "interface_dipole_eV": -0.36}, "standard_errors": {"electron_barrier_eV": 0.2, "hole_barrier_eV": 0.2, "interface_dipole_eV": 0.2}, "definitions": {"electron_barrier_eV": "The substrate's conduction edge less the Fermi level.", "hole_barrier_eV": "The Fermi level less the substrate's valence edge.", "work_of_separation_J_per_m2": "The energy to part the interface into two relaxed slabs, with the film still strained.", "shortest_distance_across_A": "The shortest distance between an atom of the substrate and one of the film.", "interface_dipole_eV": "How far joining raises the film's levels against the substrate's, from where a common vacuum level puts them.", "standard_errors": "Rough allowances for tied endings, a field in a slab, charge in r²SCAN's bands or a semimetal's gap on the k-mesh. They aren't statistical, and leave out the method's own error."}, "search": ["the learned potential PET-MAD, with D3's dispersion, relaxed 32 placings, and has a work of separation of 1.97 J/m² for this one", "ThSe₂ ends, before relaxing and in one cell of its face, in Se, Se at 1.3 Å, Th₂ at 2.1 Å, Se at 3.0 Å", "TaRu ends, before relaxing and in one cell of its face, in TaRu, TaRu at 2.3 Å"], "other_endings": [], "bonding": "shortest distance across 2.40 Å (Ru–Se, the film's atom first); contacts within 1.17 times their covalent radii and 0.7 Å of both atoms' shortest: Ru–Se 5.0 per nm² at 2.40–2.68 Å, Ta–Se 9.9 per nm² at 2.61–2.82 Å, Ta–Th 2.5 per nm² at 3.34 Å, Ru–Th 2.5 per nm² at 3.81 Å", "structure": {"cell_A": [[4.432, 0.0, 0.0], [0.0, 9.085, 0.0], [0.0, 0.0, 50.4]], "symbols": "Se Se Th Th Se Se Se Se Th Th Se Se Se Se Th Th Se Se Se Se Th Th Se Se Se Se Th Th Se Se Se Se Th Th Se Se Ta Ru Ta Ru Ta Ru Ta Ru Ta Ru Ta Ru Ta Ru Ta Ru Ta Ru Ta Ru Ta Ru Ta Ru Ta Ru Ta Ru Ta Ru Ta Ru Ta Ru Ta Ru", "substrate_atoms": 36, "positions_from_the_learned_potential_A": [[3.33, 1.84, 7.29], [1.11, 4.71, 7.91], [3.32, 5.6, 9.44], [1.11, 1.56, 9.03], [3.33, 8.45, 9.64], [3.32, 3.06, 10.88], [1.11, 6.16, 11.47], [1.11, 0.64, 12.03], [3.32, 7.98, 12.98], [1.11, 3.44, 13.01], [3.32, 5.18, 13.83], [3.32, 1.49, 14.68], [1.11, 7.59, 15.11], [1.11, 3.9, 15.96], [3.32, 5.64, 16.78], [1.11, 1.1, 16.81], [3.32, 8.45, 17.63], [3.32, 3.05, 18.48], [1.11, 6.04, 18.92], [1.11, 0.64, 19.77], [3.32, 7.98, 20.59], [1.11, 3.44, 20.62], [3.32, 5.18, 21.44], [3.32, 1.49, 22.29], [1.11, 7.59, 22.72], [1.11, 3.9, 23.57], [3.32, 5.64, 24.39], [1.11, 1.14, 24.4], [3.33, 8.46, 25.15], [3.3, 3.1, 26.18], [1.13, 6.04, 26.63], [1.13, 0.68, 27.4], [3.38, 7.8, 27.93], [1.08, 3.39, 28.29], [3.35, 5.0, 29.42], [1.21, 7.8, 29.76], [0.81, 3.34, 43.11], [3.03, 4.86, 42.86], [3.02, 3.34, 40.78], [0.81, 4.86, 40.8], [0.75, 3.34, 38.49], [2.97, 4.86, 38.49], [2.88, 3.34, 36.12], [0.68, 4.85, 36.33], [0.17, 3.34, 33.87], [2.34, 4.84, 33.77], [2.37, 3.29, 31.4], [0.16, 4.84, 31.75], [0.81, 6.37, 43.11], [3.03, 7.89, 42.86], [3.02, 6.37, 40.78], [0.81, 7.89, 40.8], [0.75, 6.37, 38.49], [2.97, 7.89, 38.49], [2.84, 6.37, 36.13], [0.67, 7.89, 36.32], [0.17, 6.35, 33.97], [2.32, 7.89, 33.79], [2.35, 6.33, 31.55], [0.02, 7.9, 31.86], [0.81, 0.32, 43.11], [3.03, 1.83, 42.86], [3.02, 0.32, 40.78], [0.81, 1.83, 40.8], [0.75, 0.31, 38.49], [2.97, 1.83, 38.49], [2.85, 0.31, 36.14], [0.68, 1.84, 36.32], [0.17, 0.33, 33.94], [2.34, 1.82, 33.78], [2.34, 0.4, 31.47], [0.13, 1.85, 31.73]], "relaxed_positions_A": [[3.33, 1.84, 7.29], [1.11, 4.71, 7.91], [3.32, 5.6, 9.44], [1.11, 1.56, 9.03], [3.33, 8.45, 9.64], [3.32, 3.06, 10.88], [1.11, 6.16, 11.47], [1.11, 0.64, 12.03], [3.32, 7.98, 12.98], [1.11, 3.44, 13.01], [3.32, 5.18, 13.83], [3.32, 1.49, 14.68], [1.11, 7.59, 15.11], [1.11, 3.9, 15.96], [3.32, 5.64, 16.78], [1.11, 1.1, 16.81], [3.32, 8.45, 17.63], [3.32, 3.05, 18.48], [1.11, 6.04, 18.92], [1.11, 0.64, 19.77], [3.32, 7.98, 20.59], [1.11, 3.44, 20.62], [3.32, 5.18, 21.44], [3.32, 1.49, 22.29], [1.11, 7.59, 22.72], [1.11, 3.9, 23.57], [3.32, 5.64, 24.39], [1.11, 1.15, 24.44], [3.33, 8.47, 25.15], [3.3, 3.11, 26.17], [1.12, 6.02, 26.61], [1.14, 0.69, 27.39], [3.4, 7.81, 27.96], [1.07, 3.4, 28.36], [3.34, 5.03, 29.4], [1.23, 7.8, 29.77], [0.74, 3.33, 43.13], [2.96, 4.84, 42.89], [2.96, 3.33, 40.81], [0.75, 4.84, 40.82], [0.69, 3.33, 38.52], [2.9, 4.84, 38.52], [2.82, 3.33, 36.11], [0.64, 4.83, 36.37], [0.16, 3.31, 33.88], [2.34, 4.82, 33.78], [2.43, 3.28, 31.41], [0.2, 4.81, 31.73], [0.74, 6.35, 43.13], [2.96, 7.87, 42.89], [2.96, 6.35, 40.81], [0.75, 7.87, 40.82], [0.69, 6.35, 38.52], [2.9, 7.87, 38.52], [2.8, 6.35, 36.14], [0.64, 7.87, 36.37], [0.18, 6.33, 33.97], [2.34, 7.86, 33.8], [2.39, 6.3, 31.56], [0.02, 7.87, 31.84], [0.74, 0.3, 43.13], [2.96, 1.81, 42.89], [2.96, 0.3, 40.81], [0.75, 1.81, 40.82], [0.69, 0.3, 38.52], [2.9, 1.81, 38.52], [2.81, 0.29, 36.14], [0.65, 1.82, 36.36], [0.18, 0.31, 33.96], [2.35, 1.81, 33.77], [2.38, 0.37, 31.54], [0.15, 1.82, 31.71]], "largest_force_eV_per_A": 0.059}, "notes_on_the_results": {"warnings": ["The Fermi level has reached r²SCAN's own conduction band, whose carriers hold it back, so the barriers are less sure. The edges are read just behind the relaxed atoms.", "A negative barrier's size isn't reliable, since the edges were corrected after the charge had settled, and the k-mesh misses the band's extremum. It means that there is little or no barrier, and that the other is about the gap."]}, "run_times": ["structure search with the learned potential PET-MAD and D3 (72 atoms): 198 s on 16 vCPUs (AMD EPYC).", "r²SCAN+rVV10 potentials and edges of a bulk crystal in our DFT code (12 atoms): 7 s on 16 vCPUs (AMD EPYC).", "HSE06 band edges of a bulk crystal in our DFT code (12 atoms): 12 s on 16 vCPUs (AMD EPYC).", "r²SCAN+rVV10 relaxation of a slab in our DFT code, 3 runs (36 to 72 atoms): 49 to 221 s each on 16 vCPUs (AMD EPYC).", "r²SCAN+rVV10 single point of a slab in our DFT code, 3 runs (36 to 72 atoms): 54 to 257 s each on 16 vCPUs (AMD EPYC)."]}